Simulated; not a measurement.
{"property": "cleavage with guests", "host": "Al", "host_structure": "fcc", "plane": "(1 1 1)", "guest": "Hf on Al sites", "coverage": "3.63 per nm², which is 1 in 4 of the plane's own cells", "series": ["The cleavage of fcc Al on (1 1 1), with guests on Al sites, 1 in 4 cells", "The cleavage of fcc Al on (1 1 1), with Hf on Al sites"], "definition": "The guests lie in an ordered sheet at the cut. The work of separation is the energy to part the crystal at a cut, per unit area, and so is the sum of the two new faces' energies. The rigid one moves the two sides apart with no atom relaxed, and the traction is its slope with the opening. The relaxed work's change for each guest is the guest's energy on the new face less that in the crystal, which is the segregation energy in Rice and Wang's theory of embrittlement. A negative one weakens the crystal. The number of guests is fixed, as in a fast fracture, and every cell is neutral. The relaxed work takes them from their lowest form in the crystal to their lowest on a face, and the rigid one parts the crystal as it has relaxed around them. The rigid values are those of one cut. The cut one layer further along, or one that leaves the guests on the other half, can be weaker. Other defects of the same atoms in the crystal, such as an interstitial guest beside a vacancy, weren't searched, and may be lower. The z axis is the plane's normal, so a slab's upper face is (1 1 1).", "method": "r²SCAN in VASP 6.6.1 (a patched build), on 28 sites that are 16.1 Å thick, in a cell of 5.64 × 5.64 Å at 60°, with about 12.5 Å of vacuum once they're apart. The learned potential PET-MAD ranked the plane's cuts, of which r²SCAN's lowest was taken, and searched the clean faces for a reconstruction in this cell. It then relaxed the guest from the faces' outermost Al sites, and from each sort of Al site in the crystal, in 22 relaxations. r²SCAN relaxed the lowest forms, and every value and structure here is DFT's. In the crystal the plane's lattice and the cell's lean were held, and its height relaxed on the coarser mesh, so the traction at no opening isn't quite zero. Moments were tried with the guest in the crystal and on a face. Proposed forms in which a layer peels off, or a whole dense plane of a clean face slides onto other sites, were left out, since in a metastable crystal they begin another phase. The slab's middle, with 4 of its atoms, was held as in the crystal. The rest was relaxed on 48 k-points, and the energy is on 121 k-points, with Methfessel–Paxton smearing of 0.4 eV and, where its faces differ, a dipole correction. A relaxation had that only if the slab has a gap and its two vacuum levels differ by over 1 eV. The closed cell has the same points in the plane, and its cut was opened by lengthening its third vector, with fewer points along that as it opens, which can move the curve's tail by up to 3% of the work. All values are from plane waves to 600 eV and the PAW datasets Al and Hf_sv_GW. Stresses were corrected for the basis's Pulay stress. The clean cells were run without spin. PBEsol, RPBE and r²SCAN+rVV10 repeated the key energies, and the traction at r²SCAN's peak, as single points on its structures, strained to their own lattices, but for r²SCAN+rVV10, which is on r²SCAN's. The other functionals had the starting moments of r²SCAN's magnetic states, and tried no others. Bader's charges are from critic2. Neighbours are listed out to 3.44 Å, or to 1.22 times the nearest one's distance if that is more, and gaps are those on the k-mesh. There is no spin–orbit coupling, zero-point motion or temperature.", "known_errors": "On the cases calculated so far, the main method missed its check against published measurements, most of them taken from abstracts or at second hand: against solutes' measured enthalpies of segregation to elements' surfaces, the sign was right in 63 of 69. The size was off by 85% (0.33 eV) at the median of 30, and typically 1.7 times the measured one, and the order was right in 87% of the pairs whose measurements differ by over 30%. In a few tests, a finer k-mesh, a thicker slab or single points in a second code, our DFT code, moved a guest's change in the relaxed work by about 0.01 eV, or under 1% of its cell's work. A harder search of 9 random cases moved none by over 0.01 eV. Those forms are included, but a face, or a guest on a site, may have a lower one too. The changes in the rigid work and the traction depend far more on the guest's form, and on how it lies to the cut: with N in AlN, two equally low forms give the first as 0.0 and −1.0 eV. ", "change_in_the_relaxed_work_eV_per_guest": {"r2SCAN": 0.28, "PBEsol": 0.41, "RPBE": 0.32, "r2SCAN+rVV10": 0.32}, "agreement_on_that_change": "The methods agree on the sign. They span 0.13 eV, or 39% of their mean size.", "change_in_the_relaxed_work_percent": {"r2SCAN": 8.6, "PBEsol": 11.9, "RPBE": 11.9, "r2SCAN+rVV10": 8.3}, "change_in_the_rigid_work_eV_per_guest": {"r2SCAN": 0.4, "PBEsol": 0.54, "RPBE": 0.44, "r2SCAN+rVV10": 0.44}, "change_in_the_peak_traction_percent": {"r2SCAN": 7.6, "PBEsol": 17.8, "RPBE": 14.6, "r2SCAN+rVV10": 8.4}, "agreement_on_the_traction's_change": "The methods agree on the sign. They span 10.2 percentage points, or 84% of their mean size.", "relaxed_work_of_separation_J_per_m2": {"with_guests": {"r2SCAN": 2.05, "PBEsol": 2.19, "RPBE": 1.694, "r2SCAN+rVV10": 2.39}, "clean": {"r2SCAN": 1.89, "PBEsol": 1.954, "RPBE": 1.514, "r2SCAN+rVV10": 2.2}}, "peak_traction_GPa": {"with_guests": {"r2SCAN": 14.6, "PBEsol": 14.3, "RPBE": 12.4, "r2SCAN+rVV10": 15.2}, "clean": {"r2SCAN": 13.6, "PBEsol": 12.1, "RPBE": 10.8, "r2SCAN+rVV10": 14.0}}, "cut": {"bonds_broken_in_the_cell": "12 Al–Al of 2.82 Å", "outermost_atoms": "4 Al on both faces", "gap_between_its_atomic_planes_ang": 2.3}, "perfect_crystal_r2SCAN": {"space_group": "Fm-3m (225)", "conventional_cell_to_which_the_indices_refer": {"a_ang": 3.988}, "atoms": [{"element": "Al", "neighbours_ang": "12 Al at 2.820", "bader_charge_e": 0.0}]}, "guest_in_the_crystal_r2SCAN": {"distance_from_the_cut's_middle_ang": 1.19, "neighbours_ang": "6 Al at 2.820, 6 Al at 2.892", "bader_charge_e": 0.66, "expansion_along_the_normal_on_the_coarser_mesh_ang": 0.14, "that_on_the_finer_mesh_estimated_from_its_remaining_stress_ang": 0.2, "starts_on_the_coarser_mesh": [{"start": "one of the search's", "ended": "as the one given"}], "structure": {"cell_ang": [[5.64, 0.0, 0.0], [2.82, 4.884, 0.0], [-2.82, -1.628, 16.262]], "atoms_ang": ["Al 1.410 0.814 1.207", "Al 2.819 1.628 3.511", "Al 4.230 2.442 5.802", "Al 5.639 3.256 8.120", "Al 7.050 4.070 10.402", "Al 8.450 4.878 12.718", "Al 2.810 3.262 1.220", "Al 4.230 4.071 3.511", "Al 5.639 4.885 5.819", "Al 7.050 5.700 8.120", "Al 8.459 6.513 10.428", "Al 9.870 7.339 12.718", "Al 11.280 8.141 15.100", "Al 4.230 0.802 1.220", "Al 5.641 1.628 3.511", "Al 7.050 2.441 5.819", "Al 8.461 3.256 8.120", "Al 9.870 4.070 10.428", "Al 11.290 4.878 12.718", "Al 12.690 5.699 15.100", "Al 5.650 3.262 1.220", "Al 7.050 4.070 3.537", "Al 8.461 4.885 5.819", "Al 9.870 5.699 8.137", "Al 11.281 6.513 10.428", "Al 12.690 7.327 12.732", "Al 14.100 8.141 15.100", "Hf 9.870 5.699 15.100"]}}, "guest_on_a_face_r2SCAN": {"face": "upper", "height_over_the_host's_outermost_atom_ang": -0.26, "neighbours_ang": "3 Al at 2.805, 6 Al at 2.832", "bader_charge_e": 0.72, "work_function_eV": {"upper_face": 4.14, "lower_face": 4.09}, "starts_on_the_coarser_mesh": [{"start": "one of the search's", "ended": "as the one given"}], "structure": {"cell_ang": [[5.64, 0.0, 0.0], [2.82, 4.884, 0.0], [0.0, 0.0, 26.3]], "atoms_ang": ["Al 1.407 0.814 6.215", "Al 2.819 1.629 8.529", "Al 4.227 2.442 10.838", "Al 5.637 3.256 13.158", "Al 7.047 4.071 15.470", "Al 8.447 4.879 17.739", "Al 2.820 3.255 6.203", "Al 4.227 4.068 8.529", "Al 5.633 4.887 10.839", "Al 7.047 5.699 13.158", "Al 8.453 6.515 15.468", "Al 9.867 7.339 17.739", "Al 11.275 8.142 20.276", "Al 4.227 0.818 6.203", "Al 5.635 1.629 8.529", "Al 7.047 2.438 10.839", "Al 8.457 3.256 13.158", "Al 9.867 4.066 15.468", "Al 11.287 4.879 17.739", "Al 12.687 5.697 20.276", "Al 5.634 3.255 6.203", "Al 7.047 4.071 8.530", "Al 8.461 4.887 10.839", "Al 9.867 5.699 13.158", "Al 11.282 6.515 15.468", "Al 12.687 7.327 17.870", "Al 14.099 8.142 20.276", "Hf 9.867 5.699 20.015"]}}, "clean_slab_r2SCAN": {"work_function_eV": 4.08, "largest_move_from_the_crystal's_sites_ang": 0.04}, "rigid_opening_with_guests_r2SCAN": {"columns": ["opening_ang", "energy_J_per_m2", "traction_GPa"], "rows": ["0 | 0.0 | -0.74", "0.25 | 0.156 | 11.4", "0.45 | 0.421 | 14.5", "0.52 | 0.522 | 14.6", "0.65 | 0.71 | 14.2", "0.9 | 1.037 | 11.9", "1.4 | 1.518 | 7.38", "2.2 | 1.902 | 2.89", "apart | 2.125 | –"]}, "rigid_opening_clean_r2SCAN": {"columns": ["opening_ang", "energy_J_per_m2", "traction_GPa"], "rows": ["0 | 0.0 | 0.33", "0.25 | 0.172 | 11.3", "0.45 | 0.427 | 13.6", "0.65 | 0.695 | 12.9", "0.9 | 0.986 | 10.3", "1.4 | 1.387 | 5.84", "2.2 | 1.692 | 2.41", "apart | 1.893 | –"]}, "run_times": ["r²SCAN relaxation of the crystal, in VASP (1 atoms): 97 s on 16 vCPUs (AMD EPYC).", "a search of cuts and their faces on the learned potential PET-MAD (7 atoms): 77 s on 16 vCPUs (AMD EPYC).", "r²SCAN relaxation of a slab, in VASP (7 atoms): 46 s on 16 vCPUs (AMD EPYC).", "r²SCAN relaxation of a slab, from a shake, in VASP (7 atoms): 198 s on 16 vCPUs (AMD EPYC).", "a search of faces in a wider cell on the learned potential PET-MAD (28 atoms): 206 s on 16 vCPUs (AMD EPYC).", "r²SCAN relaxation of a slab, in VASP, 2 runs (28 atoms): 111 to 704 s each on 32 vCPUs (AMD EPYC).", "r²SCAN relaxation of a slab, from a shake, in VASP (28 atoms): 769 s on 32 vCPUs (AMD EPYC).", "a search of a guest's sites on the learned potential PET-MAD (28 atoms): 144 s on 16 vCPUs (AMD EPYC).", "r²SCAN single point of the closed cell, in VASP, 3 runs (28 atoms): 97 to 358 s each on 32 vCPUs (AMD EPYC, Intel Xeon).", "r²SCAN single point of a slab, in VASP, 4 runs (28 atoms): 180 to 1,303 s each on 32 vCPUs (AMD EPYC).", "r²SCAN single point of a partly opened cut, in VASP, 13 runs (28 atoms): 197 to 393 s each on 32 vCPUs (AMD EPYC, Intel Xeon).", "PBEsol relaxation of the crystal, in VASP (1 atoms): 20 s on 16 vCPUs (AMD EPYC).", "PBEsol single point of the closed cell, in VASP, 2 runs (28 atoms): 127 to 165 s each on 32 vCPUs (AMD EPYC).", "PBEsol single point of a slab, in VASP, 4 runs (28 atoms): 73 to 147 s each on 32 vCPUs (AMD EPYC, Intel Xeon).", "PBEsol single point of a partly opened cut, in VASP, 2 runs (28 atoms): 100 to 135 s each on 32 vCPUs (AMD EPYC, Intel Xeon).", "RPBE relaxation of the crystal, in VASP (1 atoms): 23 s on 16 vCPUs (AMD EPYC).", "RPBE single point of the closed cell, in VASP, 2 runs (28 atoms): 101 to 143 s each on 32 vCPUs (AMD EPYC).", "RPBE single point of a slab, in VASP, 4 runs (28 atoms): 60 to 153 s each on 32 vCPUs (AMD EPYC, Intel Xeon).", "RPBE single point of a partly opened cut, in VASP, 2 runs (28 atoms): 111 to 137 s each on 32 vCPUs (AMD EPYC).", "r²SCAN+rVV10 single point of the closed cell, in VASP, 2 runs (28 atoms): 144 to 356 s each on 32 vCPUs (AMD EPYC, Intel Xeon).", "r²SCAN+rVV10 single point of a slab, in VASP, 4 runs (28 atoms): 183 to 291 s each on 32 vCPUs (AMD EPYC).", "r²SCAN+rVV10 single point of a partly opened cut, in VASP, 2 runs (28 atoms): 382 to 521 s each on 32 vCPUs (AMD EPYC).", "r²SCAN trial of moments, in VASP, 2 runs (28 atoms): 213 to 431 s each on 32 vCPUs (AMD EPYC).", "r²SCAN relaxation of the crystal with its guest, in VASP (28 atoms): 314 s on 32 vCPUs (Intel Xeon)."]}